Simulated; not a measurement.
{"formula": "Fr3AlF6", "space_group": "Fm-3m", "property": "electric field gradients and quadrupole couplings", "method": {"name": "r²SCAN", "program": "dft", "known_error": "In our tests on 74 crystals, 83 quadrupole couplings of various elements lay typically 10% from the measured ones, and within 25% four times in five, though small ones can be far off."}, "notes": ["The gradients are for atoms at rest. Vzz is the tensor's principal value of largest size. A site's number counts its element's sites in the structure's order.", "The values leave out spin–orbit coupling.", "The remaining notes are on the crystal's structure and ground state.", "Nearly all the compounds of Fr from which the hull is built are copies of like elements' compounds, so a missing competing phase is likelier than usual.", "The gap of a halide in r²SCAN is typically 25 to 35% too narrow, by our tests."], "structure": {"cell": {"a": 9.436}, "sites": [["Fr", "4a", 0, 0, 0], ["Fr", "8c", 0.25, 0.25, 0.25], ["Al", "4b", 0.5, 0.5, 0.5], ["F", "24e", 0.3069, 0, 0]], "relaxed_in": "r²SCAN", "starting_structure": "a guess, made by putting other elements into another crystal's structure, with its cell estimated from like compounds, by learned potentials and a fit to DFT's volumes"}, "values": {"sites": {"Fr1": {"Vzz_1e21_V_per_m2": 0.0}, "Fr2": {"Vzz_1e21_V_per_m2": 0.0}, "Al": {"Vzz_1e21_V_per_m2": 0.0}, "F": {"Vzz_1e21_V_per_m2": 5.33, "asymmetry": 0.0, "Vzz_axis": "along ⟨100⟩ (towards a neighbouring Al)"}}}, "ground_state": {"method": "r²SCAN", "program": "dft", "energy_above_hull_meV_per_atom": 0, "magnetic_order": "none"}, "notes_on_the_results": {"notes": ["Among the atoms of F, Vzz lies along 3 different directions.", "By Löwdin's projections, F's p orbital along the axis of Vzz holds 1.88 electrons, and the two across it 1.95 each on average. These counts move charge from anions to cations, so they compare only between sites with like neighbours, and to about 0.03 electron. In our tests an imbalance of under 0.2 electron followed the gradient poorly."]}, "run_times": {"this_property": ["r²SCAN single point with electric field gradients (10 atoms, 6×6×6 k-mesh): 11 s on 4 vCPUs (Intel Xeon).", "r²SCAN single point (10 atoms, 6×6×6 k-mesh): 12 s on 4 vCPUs (Intel Xeon).", "Together these used 92 vCPU-seconds."]}}